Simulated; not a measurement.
{"property": "nucleation of a metal on a surface: a small cluster, flat against heaped", "metal": "Mg", "atoms": 3, "substrate": "θ-TaN(0001), with a full layer of NH in the places of the next N", "series": ["Mg clusters on θ-TaN(0001), with a full layer of NH in the places of the next N, by the number of atoms", "Clusters of 3 atoms on θ-TaN(0001), with a full layer of NH in the places of the next N, by the metal", "Clusters of 3 Mg atoms, by the substrate"], "slab": "The slab was cut from the bulk crystal, with 7 atomic layers, and Ta outermost on both sides before its top was covered. The lowest 3 are held at the bulk's places. Its cell has 108 atoms. θ-TaN has the structure of WC, and isn't the usual hexagonal phase, ε. Barrier films are mostly cubic or amorphous. The full, ordered layer is an idealised ending.", "method": "Plane-wave PAW DFT, with a dipole correction, a 3×3 k-mesh and 0.15 eV of Gaussian smearing, from which the energies are extrapolated to none. PBEsol (cutoff 510 eV) chose the structures. r²SCAN+rVV10 (510 eV) and RPBE (510 eV) relaxed those again wherever they give a value, with no wider search. All are on r²SCAN+rVV10's lattice. In the DFT code each final energy had a search for lower electronic states with collinear spins, which doesn't try every magnetic order. There is no spin–orbit, zero-point or thermal term, and no vibrations were calculated. The free atom is in each method's lowest state, which needn't be the real atom's.", "search": "The learned potentials PET-MAD-S v1.6.0 and PET-OMat-S v1.0.0 (with D3) and a third one relaxed 454 random, grown and altered starts, some of them as deep as the lone adatom, and any that split or came within 4.3 Å of its periodic image was dropped. PBEsol at 450 eV on a 2×2 k-mesh shifted off Γ began to relax 29 of their low structures, and went on with 10, of which 5 had the full settings. A potential also chose some of the relaxations' steps, but every structure here ends on DFT's own forces (at most 0.06 eV/Å, or 0.08 in the other relaxed methods).", "definitions": "A cluster is heaped if an atom sits on top of others, or stands over 1.2 Å above one and clearly further from the slab, so an upright one counts. Any other is called flat, and can be tilted, puckered or even three-dimensional. Either may be a saddle. One under which a bond of the slab has parted counts apart, as reacted. Reactions, alloying and defects weren't searched for. But for their difference, the energies are of the lower of flat and heaped, and a positive binding is a gain.", "known_errors": "This method missed our own marks against measurements. In r²SCAN+rVV10, dimers' binding on metals had a median error of 47% (0.09 eV; always guessing the measured median gives 34%), too strong in 6 of 14, with the right sign in 10 of 11 changes over 0.1 eV. Lone atoms' binding, nearly all on metals, had a median error of 26% (0.53 eV; always guessing the measured median gives 15%), too strong in 21 of 26, with the right sign in 48 of 62 changes over 0.1 eV. Whether the flat cluster of six is the lower gave the observed wetting in 50 of 59 pairs, and wrongly said 'wets' in 9 and 'does not wet' in 0, while guessing that metals alone are wetted gets 50. No nitride, silica or passivated face was among these. A search of twice the effort from another seed, on 25 random pairs of this sort, ended over 0.1 eV lower for 8 of 129 structures and as much higher for 1 (by at most 1.2 eV, or 11% of that one's binding against free atoms). It found 6 forms that the first hadn't, and missed 3. With a denser mesh (and a metal one layer thicker) or a wider sheet, the binding per atom of 12 clusters of four against free atoms moved by at most 0.09 eV (2%). Heaped less flat moved by at most 0.11 eV (10% of its mean size), but for one case whose new search missed the lowest heap, by 2.0 eV.", "doubts": ["Some of these results are doubtful; see the notes after them."], "energies_eV": {"heaped less flat, for the whole cluster (positive if flat is lower)": {"PBEsol": 0.32, "r²SCAN+rVV10": 0.56, "RPBE": -0.1}, "binding per atom, against lone adatoms": {"PBEsol": -0.17, "r²SCAN+rVV10": -0.16, "RPBE": -0.16}, "binding of the last atom, against a lone adatom": {"PBEsol": -0.41, "r²SCAN+rVV10": -0.37, "RPBE": -0.37}, "energy per atom over the bulk metal": {"PBEsol": 0.19, "r²SCAN+rVV10": -0.03, "RPBE": 0.45}, "binding per atom, against free atoms": {"PBEsol": 1.53, "r²SCAN+rVV10": 1.84, "RPBE": 0.89}}, "agreement_on_the_sign": {"heaped less flat, for the whole cluster (positive if flat is lower)": "the methods disagree", "binding per atom, against lone adatoms": "all 3 methods agree"}, "reacted_over_the_lowest_intact_in_PBEsol_eV": -1.34, "structures_in_PBEsol": {"surface_cell_ang": [[10.15, 0.0], [-5.07, 8.79]], "flat": {"shape": "planar", "raised_atoms": 0, "distances_between_neighbours_ang": [2.95, 2.98], "each_atom's_nearest_in_the_slab_ang": ["N 2.06, N 2.06, N 2.11, H 2.25, H 2.36", "N 2.08, N 2.14, N 2.17, H 2.29, H 2.37", "N 2.05, N 2.07, N 2.10, H 2.33"], "heights_over_the_clean_slab's_highest_atom_but_H_ang": [1.32, 1.42, 1.31], "largest_move_of_a_slab_atom_but_H_ang": 0.19, "bader_charge_e": 3.52, "atoms'_Hirshfeld_moments_muB": [0.0, 0.0, 0.0], "moment_of_the_cell_muB": 0.0, "work_function_eV": 3.22, "binding_within_the_cluster_lifted_off_and_frozen_eV": 0.28, "binding_of_that_frozen_cluster_to_the_slab_eV": 4.31, "distance_to_its_periodic_image_ang": 5.1, "atoms_from_its_middle_ang": ["Mg -2.54 0.49 -0.03", "Mg 0.00 -1.02 0.07", "Mg 2.54 0.53 -0.04"], "nearest_slab_atoms_ang": ["N 1.72 1.96 -1.25", "N -3.35 1.94 -1.23", "N -3.38 -0.96 -1.24", "N 4.23 0.50 -1.23", "N -0.81 -2.43 -1.24", "N 1.74 -1.04 -1.17", "N -0.78 0.55 -1.20", "H -0.44 1.17 -0.45", "H 4.84 0.47 -0.40", "H 1.39 2.55 -0.46", "H -3.67 -1.54 -0.44", "H 2.22 -1.75 -0.58", "H -1.17 -3.01 -0.47", "H -3.70 2.57 -0.49", "Ta 3.41 1.98 -2.55", "Ta 0.87 0.49 -2.57", "Ta -1.68 -0.98 -2.54", "Ta -4.22 0.50 -2.56", "Ta 3.42 -0.97 -2.57", "Ta -1.67 1.98 -2.58", "Ta 0.86 -2.45 -2.57", "H 4.24 3.44 -0.30", "H 1.69 -3.93 -0.31"]}, "heaped": {"shape": "planar", "raised_atoms": 1, "distances_between_neighbours_ang": [3.14, 3.15], "each_atom's_nearest_in_the_slab_ang": ["H 2.35", "N 2.07, N 2.10, N 2.10, H 2.24", "N 2.08, N 2.08, N 2.10, H 2.29, H 2.29, H 2.33"], "heights_over_the_clean_slab's_highest_atom_but_H_ang": [3.26, 1.32, 1.31], "largest_move_of_a_slab_atom_but_H_ang": 0.13, "bader_charge_e": 2.27, "atoms'_Hirshfeld_moments_muB": [0.0, 0.0, 0.0], "moment_of_the_cell_muB": 0.0, "work_function_eV": 3.04, "binding_within_the_cluster_lifted_off_and_frozen_eV": 0.41, "binding_of_that_frozen_cluster_to_the_slab_eV": 3.86, "distance_to_its_periodic_image_ang": 5.2, "atoms_from_its_middle_ang": ["Mg 0.00 0.00 1.30", "Mg -2.47 0.00 -0.64", "Mg 2.47 0.00 -0.65"], "nearest_slab_atoms_ang": ["N -0.84 0.00 -1.91", "N 1.68 -1.48 -1.89", "N 1.68 1.48 -1.88", "N -3.38 -1.45 -1.85", "N -3.38 1.46 -1.85", "N 4.21 0.00 -1.83", "H -0.27 0.00 -1.04", "H 1.38 1.98 -1.03", "H 1.38 -1.98 -1.03", "H 4.78 0.00 -0.97", "H -3.69 2.01 -1.04", "H -3.69 -2.01 -1.04", "Ta 0.84 0.00 -3.20", "Ta -1.69 1.48 -3.17", "Ta -1.69 -1.48 -3.17", "Ta 3.39 -1.47 -3.16", "Ta 3.39 1.47 -3.16", "Ta -4.24 0.00 -3.17", "H -0.86 2.97 -0.93", "H -0.86 -2.97 -0.93"]}, "reacted": {"shape": "planar", "distances_between_neighbours_ang": [2.79, 3.01, 3.01], "each_atom's_nearest_in_the_slab_ang": ["H 1.95, N 2.04, N 2.04, N 2.08", "H 1.95, N 2.04, N 2.04, N 2.08", "N 2.04, N 2.04, N 2.09, H 2.32, H 2.32"], "heights_over_the_clean_slab's_highest_atom_but_H_ang": [1.27, 1.27, 1.27], "slab_bonds_parted": {"H–N": 1}, "largest_move_of_a_slab_atom_but_H_ang": 0.14, "bader_charge_e": 4.35, "atoms'_Hirshfeld_moments_muB": [0.1, 0.1, 0.4], "moment_of_the_cell_muB": 0.7, "work_function_eV": 2.82, "distance_to_its_periodic_image_ang": 7.6, "atoms_from_its_middle_ang": ["Mg 0.76 -1.47 0.00", "Mg -1.65 -0.07 0.00", "Mg 0.89 1.54 0.00"], "nearest_slab_atoms_ang": ["H -0.71 -1.23 1.25", "N 0.00 -2.94 -1.19", "N -2.55 -1.47 -1.19", "N 0.02 0.03 -1.17", "N 2.55 1.49 -1.19", "N 0.01 2.95 -1.19", "N 2.51 -1.47 -1.13", "N -2.53 1.44 -1.13", "H -0.37 -3.44 -0.36", "H -2.80 -2.04 -0.36", "H -0.32 3.48 -0.37", "H 3.18 1.46 -0.37", "H 3.21 -1.45 -0.37", "H -2.86 2.05 -0.37", "Ta -0.84 -1.46 -2.49", "Ta 1.71 2.96 -2.49", "Ta 1.70 0.01 -2.48", "Ta -0.84 1.48 -2.48", "Ta 1.70 -2.95 -2.48", "Ta -3.40 0.00 -2.48", "H 2.53 4.38 -0.24"]}}, "lone_adatom": {"binding_against_the_free_atom_eV": {"PBEsol": 1.69, "r²SCAN+rVV10": 2.0, "RPBE": 1.05}, "in_PBEsol": {"each_atom's_nearest_in_the_slab_ang": ["N 2.04, N 2.04, N 2.04"], "heights_over_the_clean_slab's_highest_atom_but_H_ang": [1.23], "largest_move_of_a_slab_atom_but_H_ang": 0.11, "bader_charge_e": 1.28, "atoms'_Hirshfeld_moments_muB": [-0.3], "moment_of_the_cell_muB": -0.4, "work_function_eV": 2.76}}, "free_atom's_unpaired_electrons": {"PBEsol": 0.0, "r²SCAN+rVV10": 0.0, "RPBE": 0.0}, "bulk_metal_cohesive_energy_eV": {"PBEsol": 1.72, "r²SCAN+rVV10": 1.82, "RPBE": 1.33}, "clean_slab_in_PBEsol": {"work_function_eV": 2.85}, "other_runs": "Those of the lone adatom, the clean slab and the other references are in this pair's record of two atoms, and each smaller cluster's in its own.", "notes_on_the_results": {"doubts": ["The lone adatom is only metastable. A separate search found one that stretches or opens a bond of the surface, and is more strongly bound by 0.17 eV in RPBE (14% of its binding).", "With 3 Mg a reacted structure lies lower in PBEsol, so the intact ones that the energies use are only metastable.", "The program questioned the state or energy of the lone adatom in r²SCAN+rVV10 (lower_energy_magnetic_state), the flat cluster of 2 in r²SCAN+rVV10 (unconfirmed_state), the heaped cluster of 2 in r²SCAN+rVV10 (lower_energy_magnetic_state), the flat cluster in r²SCAN+rVV10 (unconfirmed_state), the heaped cluster in r²SCAN+rVV10 (unconfirmed_state) and the clean slab in r²SCAN+rVV10 (lower_energy_magnetic_state).", "The clean slab is magnetic in r²SCAN+rVV10, which may be an artefact, and the energies there include whatever of that magnetism the metal quenches."]}, "run_times": ["relaxations with a learned potential, and not DFT, 4 runs (111 atoms): 1 to 18 s each on one shared H100.", "search for a cluster's structures on the learned potential PET-MAD-S v1.6.0 (111 atoms): 408 s on 8 vCPUs (AMD EPYC).", "search for a cluster's structures on the learned potential PET-OMat-S v1.0.0 (111 atoms): 342 s on 8 vCPUs (Intel Xeon).", "PBEsol points of a first look at a cluster, in the DFT code, 11 runs (111 atoms): 11 to 14 s each on one H100.", "PBEsol points of a first look at a cluster (first steps chosen on PET-MAD-S v1.6.0, corrected to them), in the DFT code, 7 runs (111 atoms): 21 to 33 s each on one H100.", "PBEsol points of a first look at a cluster (first steps chosen on PET-OMat-S v1.0.0, corrected to them), in the DFT code, 11 runs (111 atoms): 17 to 36 s each on one H100.", "PBEsol points that relax a cluster (first steps chosen on PET-MAD-S v1.6.0, corrected to them), in the DFT code (111 atoms): 17 s on one H100.", "PBEsol points that relax a cluster (first steps chosen on PET-OMat-S v1.0.0, corrected to them), in the DFT code (111 atoms): 25 s on one H100.", "PBEsol points that relax a cluster, with the search for lower states, in the DFT code, 2 runs (111 atoms): 68 to 75 s each on one H100.", "PBEsol points that relax a cluster, with the search for lower states (first steps chosen on PET-MAD-S v1.6.0, corrected to them), in the DFT code, 2 runs (111 atoms): 101 to 143 s each on one H100.", "PBEsol points that relax a cluster, with the search for lower states (first steps chosen on PET-OMat-S v1.0.0, corrected to them), in the DFT code (111 atoms): 73 s on one H100.", "search for a cluster's structures at the lone adatom's depth, on the learned potential PET-MAD-S v1.6.0, 2 runs (111 atoms): 127 to 165 s each on 16 vCPUs (AMD EPYC).", "search for a cluster's structures at the lone adatom's depth, on the learned potential PET-OMat-S v1.0.0, 2 runs (111 atoms): 82 to 132 s each on 16 vCPUs (AMD EPYC, Intel Xeon).", "r²SCAN+rVV10 points that relax a cluster, with the search for lower states, in the DFT code, 2 runs (111 atoms): 157 to 182 s each on one H100.", "RPBE points that relax a cluster, with the search for lower states, in the DFT code, 2 runs (111 atoms): 68 to 88 s each on one H100.", "PBEsol single points of a cluster lifted off its slab, with the search for lower states, in the DFT code, 2 runs (3 atoms): 11 to 13 s each on one H100."]}